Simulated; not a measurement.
{"material": "R3m InSe(0001) on R-3m MgAl₂Se₄(0001)", "family": "junctions of semiconductors and insulators", "design": {"substrate": "MgAl2Se4", "film": "InSe R3m", "fit": 1}, "method": "One abrupt interface between two stoichiometric slabs in vacuum, at 0 K, with the film strained to the substrate. Indices are on the axes of each space group's standard setting. Each crystal was relaxed beforehand in r²SCAN+rVV10 in VASP. The learned potential PET-MAD ranked its faces and endings, and with D3 chose the arrangement, and but for magnetic metals and some other magnets set the film's thinning and inner displacements and each slab's far face, which DFT holds as they are. r²SCAN+rVV10 in our DFT code (PAW, 480 eV, dipole correction) relaxed up to 6 Å on each side of the interface, and the same atoms of each slab alone, for up to three pairs of endings. The values are those of the pair with the highest work of separation less the cost of its two cuts, which is the potential's less what the bare slabs gain in DFT. Band edges are those of the unstrained bulk crystals in HSE06, plus any spin–orbit shift from r²SCAN in VASP, lined up by the atoms' potentials in each slab's middle, and followed to the interface along any field there.", "check_against_measurements": {"summary": "The valence offsets were compared with published measurements on 103 pairs, whatever face was measured, and the conduction offsets on 40, many of them derived from measured gaps. They were 0.91 and 0.93 eV off (root mean square). Half of the valence offsets were within 0.38 eV, but 19 missed by over 1 eV, and the worst by 3.9 eV. Sorted afterwards, those with a face that is said to be made neutral by a partly filled plane, or with a warning of a field, did no better than predicting no change, and those with a gap of over 6 eV were about 1.2 eV off. The work and the dipole are unchecked. About a fifth of the library was added after this comparison: most of its magnets, ordered alloys and semimetals, every crystal of over 24 atoms, and those with Pr, Nd or a noble gas.", "properties": {"valence offset": {"bar": "missed, with a mean error in a change of 0.92 eV, against a bar of 0.35 and 1.76 for predicting no change", "least_change_taken_as_resolved": "0.95 eV"}, "conduction offset": {"bar": "missed, with a mean error in a change of 0.70 eV, against a bar of 0.35 and 1.42 for predicting no change", "least_change_taken_as_resolved": "0.95 eV"}}}, "known_limit": "Our DFT code often warns that a k-mesh, which is shifted off Γ, lacks the crystal's symmetry. For 107 bulk crystals with that warning, the HSE06 gaps were within 0.1 eV of VASP's. Its effect on the slabs is untested.", "warnings": ["Nothing tests how far the two crystals would react in time, or whether this interface could be grown. Other faces, endings or oxygen contents can give very different values."], "substrate": {"formula": "MgAl2Se4", "space_group": "R-3m", "lattice_lengths_A": [3.874, 3.874, 38.571], "face": "(0001)", "cells_in_the_ending": 1, "outer_planes_before_relaxing": "Se, Al at 1.1 Å", "on_the_relaxed_bare_face": "each element's outermost atom lies at a depth of 0.0 Å for Se, 1.1 Å for Al and 4.8 Å for Mg", "hse06_gap_eV": 1.96, "r2scan_rvv10_gap_without_spin_orbit_coupling_eV": 1.75, "spin_orbit_coupling_included": true, "bare_ionisation_energy_eV": 5.38, "bare_electron_affinity_eV": 3.42}, "film": {"formula": "InSe", "space_group": "R3m", "lattice_lengths_A": [4.022, 4.022, 25.297], "face": "(0001)", "cells_in_the_ending": 1, "outer_planes_before_relaxing": "Se, In at 1.3 Å", "on_the_relaxed_bare_face": "each element's outermost atom lies at a depth of 0.0 Å for Se and 1.3 Å for In", "note": "The lattice lengths are the unstrained crystal's, and the bare levels the strained film's.", "hse06_gap_eV": 1.12, "r2scan_rvv10_gap_without_spin_orbit_coupling_eV": 0.8, "spin_orbit_coupling_included": true, "bare_ionisation_energy_eV": 5.61, "bare_electron_affinity_eV": 4.49}, "fit": "1 cell of InSe(0001) on 1 of MgAl₂Se₄(0001), with [11-20] along [1-210], in 13.0 Å² and 26 atoms; the film is strained by −3.7% and −3.7% in the plane and +2.5% along its normal", "values": {"valence_offset_eV": -0.2, "conduction_offset_eV": -1.03, "work_of_separation_J_per_m2": 0.25, "shortest_distance_across_A": 3.86, "interface_dipole_eV": 0.03, "alignment": "staggered (type II), with the lower conduction edge in InSe and the higher valence edge in MgAl₂Se₄"}, "standard_errors": {}, "definitions": {"valence_offset_eV": "The film's valence edge less the substrate's.", "conduction_offset_eV": "The film's conduction edge less the substrate's.", "work_of_separation_J_per_m2": "The energy to part the interface into two relaxed slabs, with the film still strained.", "shortest_distance_across_A": "The shortest distance between an atom of the substrate and one of the film.", "interface_dipole_eV": "How far joining raises the film's levels against the substrate's, from where a common vacuum level puts them."}, "search": ["the learned potential PET-MAD, with D3's dispersion, relaxed 32 placings, and has a work of separation of 0.28 J/m² for this one", "MgAl₂Se₄ ends, before relaxing and in one cell of its face, in Se, Al at 1.1 Å", "InSe ends, before relaxing and in one cell of its face, in Se, In at 1.3 Å"], "other_endings": [], "bonding": "shortest distance across 3.86 Å (Se–Se, the film's atom first); contacts within 1.17 times their covalent radii and 0.7 Å of both atoms' shortest: none", "structure": {"cell_A": [[3.874, 0.0, 0.0], [-1.937, 3.355, 0.0], [0.0, 0.0, 61.44]], "symbols": "Se Al Se Mg Se Al Se Se Al Se Mg Se Al Se Se In In Se Se In In Se Se In In Se", "substrate_atoms": 14, "positions_from_the_learned_potential_A": [[1.94, 1.1, 6.56], [0.0, 2.22, 7.62], [0.0, 2.24, 9.9], [1.94, 1.12, 11.34], [1.94, 3.36, 12.77], [-0.0, 0.0, 15.06], [1.94, 1.12, 16.11], [1.94, 3.36, 19.43], [1.94, 1.12, 20.48], [1.94, 1.12, 22.76], [0.0, 0.0, 24.2], [0.0, 2.23, 25.62], [0.0, 2.23, 27.91], [1.94, 3.34, 28.96], [1.94, 3.35, 54.88], [-0.0, 2.24, 53.53], [-0.0, 2.23, 50.75], [1.93, 3.35, 49.4], [-0.01, 2.23, 46.24], [1.93, 1.11, 44.89], [1.93, 1.11, 42.11], [-0.0, 2.23, 40.76], [1.93, 1.11, 37.6], [1.93, 3.35, 36.25], [-0.0, 0.01, 33.47], [1.93, 1.13, 32.12]], "relaxed_positions_A": [[1.94, 1.1, 6.56], [0.0, 2.22, 7.62], [0.0, 2.24, 9.9], [1.94, 1.12, 11.34], [1.94, 3.36, 12.77], [0.0, 0.0, 15.06], [1.94, 1.12, 16.11], [1.94, 3.36, 19.43], [1.94, 1.12, 20.48], [1.94, 1.12, 22.76], [0.0, 0.0, 24.2], [0.0, 2.23, 25.62], [0.0, 2.23, 27.91], [1.94, 3.34, 28.96], [1.94, 3.35, 54.88], [0.0, 2.24, 53.53], [-0.0, 2.23, 50.75], [1.93, 3.35, 49.4], [-0.01, 2.23, 46.24], [1.93, 1.11, 44.89], [1.93, 1.11, 42.11], [-0.0, 2.23, 40.76], [1.93, 1.11, 37.6], [1.93, 3.35, 36.25], [-0.0, 0.01, 33.47], [1.93, 1.13, 32.12]], "largest_force_eV_per_A": 0.062}, "run_times": ["structure search with the learned potential PET-MAD and D3 (26 atoms): 55 s on 16 vCPUs (AMD EPYC).", "r²SCAN+rVV10 potentials and edges of a bulk crystal in our DFT code, 2 runs (4 to 7 atoms): 8 to 10 s each on 16 vCPUs (AMD EPYC, Intel Xeon).", "HSE06 band edges of a bulk crystal in our DFT code, 2 runs (4 to 7 atoms): 10 to 13 s each on 16 vCPUs (AMD EPYC).", "r²SCAN+rVV10 relaxation of a slab in our DFT code, 3 runs (12 to 26 atoms): 12 to 24 s each on 16 vCPUs (AMD EPYC).", "r²SCAN+rVV10 single point of a slab in our DFT code, 3 runs (12 to 26 atoms): 6 to 19 s each on 16 vCPUs (AMD EPYC, Intel Xeon)."]}